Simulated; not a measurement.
{"series": "Ordered monolayers: R = butyl; bare Co(0001); 5.44 molecules per nm²", "what_changes": "the head", "about": "These values are gathered from the members' own records, and the series may have further members that aren't given here. A pair of members is compared in the methods that have both. The methods disagree on it if two put it in opposite orders, each by more than any stated margin, and it's otherwise too close to tell if one is within that margin. Signs are counted likewise. A percentage is null where the mean size is within the margin. Agreement between methods doesn't show that they're right.", "quantities": [{"quantity": "the energy of the equation, per molecule, in eV", "methods_and_checks": ["Plane-wave PAW DFT in VASP 6.6.1, at 0 K with no vibrations. rev-vdW-DF2 relaxed the structures, and r²SCAN+rVV10, optB88-vdW and BEEF-vdW are single points on those. These calculations missed our marks against measured monolayers, as their changes of work function are off by 69 to 87%, mostly too negative, and their energies are unchecked. A second, harder search of 55 random layers found a packing over 0.1 eV lower for 3 of them, by up to 0.3 eV (16%). It moved their changes of work function, which depend strongly on the packing, by about 0.14 eV (12%) on average, and by up to 1.6 eV."], "members": [{"member": "R–COOH → RCOO* + ½ H₂", "rev-vdW-DF2": -1.25, "r²SCAN+rVV10": -1.33, "optB88-vdW": -1.49, "BEEF-vdW": -0.84}, {"member": "R–C≡CH → RCC* + ½ H₂", "rev-vdW-DF2": -2.2, "r²SCAN+rVV10": -2.13, "optB88-vdW": -2.14, "BEEF-vdW": -1.38}, {"member": "R–NH₂ → RNH₂*", "rev-vdW-DF2": -0.97, "r²SCAN+rVV10": -1.0, "optB88-vdW": -1.11, "BEEF-vdW": -0.53}, {"member": "R–OH → RO* + ½ H₂", "rev-vdW-DF2": -0.93, "r²SCAN+rVV10": -1.06, "optB88-vdW": -1.1, "BEEF-vdW": -0.51}, {"member": "R–SH → RS* + ½ H₂", "rev-vdW-DF2": -1.97, "r²SCAN+rVV10": -2.01, "optB88-vdW": -2.04, "BEEF-vdW": -1.43}], "agreement": {"margin": 0.1, "all methods": {"on_each_member's_sign": {"agree": 5, "disagree": 0}, "on_each_pair's_order": {"agree": 8, "disagree": 0, "too_close_to_tell": 2}}, "r²SCAN+rVV10 against rev-vdW-DF2": {"on_each_member's_sign": {"agree": 5, "disagree": 0}, "on_each_pair's_order": {"agree": 9, "disagree": 0, "too_close_to_tell": 1}, "mean_difference": -0.042, "mean_absolute_difference_as_percent_of_the_mean_size": 4.8, "mean_absolute_difference_in_changes_between_members_as_percent_of_their_mean_size": 12.7}, "optB88-vdW against rev-vdW-DF2": {"on_each_member's_sign": {"agree": 5, "disagree": 0}, "on_each_pair's_order": {"agree": 8, "disagree": 0, "too_close_to_tell": 2}, "mean_difference": -0.112, "mean_absolute_difference_as_percent_of_the_mean_size": 9.3, "mean_absolute_difference_in_changes_between_members_as_percent_of_their_mean_size": 19.8}, "BEEF-vdW against rev-vdW-DF2": {"on_each_member's_sign": {"agree": 5, "disagree": 0}, "on_each_pair's_order": {"agree": 8, "disagree": 0, "too_close_to_tell": 2}, "mean_difference": 0.526, "mean_absolute_difference_as_percent_of_the_mean_size": 35.9, "mean_absolute_difference_in_changes_between_members_as_percent_of_their_mean_size": 26.6}}}, {"quantity": "the change of work function, in eV", "methods_and_checks": ["Plane-wave PAW DFT in VASP 6.6.1, at 0 K with no vibrations. rev-vdW-DF2 relaxed the structures, and r²SCAN+rVV10, optB88-vdW and BEEF-vdW are single points on those. These calculations missed our marks against measured monolayers, as their changes of work function are off by 69 to 87%, mostly too negative, and their energies are unchecked. A second, harder search of 55 random layers found a packing over 0.1 eV lower for 3 of them, by up to 0.3 eV (16%). It moved their changes of work function, which depend strongly on the packing, by about 0.14 eV (12%) on average, and by up to 1.6 eV."], "members": [{"member": "R–COOH → RCOO* + ½ H₂", "rev-vdW-DF2": -1.6, "r²SCAN+rVV10": -1.6, "optB88-vdW": -1.52, "BEEF-vdW": -1.38}, {"member": "R–C≡CH → RCC* + ½ H₂", "rev-vdW-DF2": -1.45, "r²SCAN+rVV10": -1.45, "optB88-vdW": -1.37, "BEEF-vdW": -1.2}, {"member": "R–NH₂ → RNH₂*", "rev-vdW-DF2": -3.2, "r²SCAN+rVV10": -3.28, "optB88-vdW": -3.16, "BEEF-vdW": -3.11}, {"member": "R–OH → RO* + ½ H₂", "rev-vdW-DF2": -2.03, "r²SCAN+rVV10": -2.08, "optB88-vdW": -1.96, "BEEF-vdW": -1.85}, {"member": "R–SH → RS* + ½ H₂", "rev-vdW-DF2": -1.67, "r²SCAN+rVV10": -1.69, "optB88-vdW": -1.59, "BEEF-vdW": -1.46}], "agreement": {"margin": 0.3, "all methods": {"on_each_member's_sign": {"agree": 5, "disagree": 0}, "on_each_pair's_order": {"agree": 7, "disagree": 0, "too_close_to_tell": 3}}, "r²SCAN+rVV10 against rev-vdW-DF2": {"on_each_member's_sign": {"agree": 5, "disagree": 0}, "on_each_pair's_order": {"agree": 7, "disagree": 0, "too_close_to_tell": 3}, "mean_difference": -0.03, "mean_absolute_difference_as_percent_of_the_mean_size": 1.5, "mean_absolute_difference_in_changes_between_members_as_percent_of_their_mean_size": 5.3}, "optB88-vdW against rev-vdW-DF2": {"on_each_member's_sign": {"agree": 5, "disagree": 0}, "on_each_pair's_order": {"agree": 7, "disagree": 0, "too_close_to_tell": 3}, "mean_difference": 0.07, "mean_absolute_difference_as_percent_of_the_mean_size": 3.5, "mean_absolute_difference_in_changes_between_members_as_percent_of_their_mean_size": 2.3}, "BEEF-vdW against rev-vdW-DF2": {"on_each_member's_sign": {"agree": 5, "disagree": 0}, "on_each_pair's_order": {"agree": 7, "disagree": 0, "too_close_to_tell": 3}, "mean_difference": 0.19, "mean_absolute_difference_as_percent_of_the_mean_size": 9.5, "mean_absolute_difference_in_changes_between_members_as_percent_of_their_mean_size": 9.2}}}]}